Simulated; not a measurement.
{"property": "ideal tensile strength", "host": "W", "host_structure": "bcc", "load": "tension along [1 0 0]", "guest": "Pt on 1 of 16 W sites", "cell": "W15Pt", "series": ["The ideal strength of bcc W in tension along [1 0 0], with a guest on 1 of 16 W sites", "The ideal strength of bcc W in tension along [1 0 0], by its share of Pt on W sites"], "definition": "The crystal is stretched along [1 0 0], which is z, with its atoms and the other five stresses relaxed. The x axis is along [0 1 0]. The guests form an ordered, neutral superlattice, whether or not so much would dissolve. Its planes of guests can set the peak, so a random solution's strength may be quite different. The ideal strength is the first peak of the true stress against the engineering strain, along a path that keeps the cell's periodicity and the symmetry that the load leaves. It is an upper bound for a crystal with no defects, and real ones usually fail far below it.", "method": "r²SCAN, PBEsol and RPBE each relaxed the crystal and followed its own path, in VASP 6.6.1 (a patched build), in a cell of 16 atoms with 432 k-points and Methfessel–Paxton smearing of 0.2 eV. All values are from plane waves to 600 eV and the PAW datasets W_sv_GW and Pt_sv_GW. Stresses were corrected for the basis's Pulay stress. An optimiser of ours relaxed whatever the load's symmetry leaves free, until what was left should change the stress by about 1% or 0.02 GPa, though a point, even the peak, can be some 6% high where the crystal is about to give way. The highest point was then nudged, within that symmetry, and relaxed again more tightly. A fall of under 2% or 0.12 GPa isn't counted as a peak. The peak is the highest calculated point, so its strain can be off by half a step, and its stress can be about 2% low. The runs had no spin, and at the highest stress a start from parallel moments found no lower state. With no load, the cell was also relaxed from a shake, which found nothing over 0.015 eV lower. The pure host's path, on its own usual k-mesh, was tested near its highest stress, and further back if it was unstable there. The test took the phonons by finite displacements (Phonopy), at the 32 wavevectors of a supercell of 32 atoms with 216 k-points, and long waves in every direction from the elastic constants under that stress. It misses instabilities at other wavevectors, and any that has healed by that strain. Wavevectors are in the conventional cell's reciprocal vectors. There is no spin–orbit coupling, zero-point motion or temperature.", "known_errors": "Values of this sort haven't been checked against measurements. In a sample of cases, a finer k-mesh with less smearing moved most peaks by under 1%, but several metals' by up to 7%. Where a curve pauses, the mesh can also decide whether that pause counts as the first peak, and so change the value severalfold. Single points in a second code, our DFT code, on the same structures gave most peak stresses within 2%, and all over 1 GPa within 6%. A metal's first slope is less certain than its peak. In tests of a metal with a guest, the finer mesh moved changes from the pure host of under 20% by up to 2 percentage points, so a smaller change means little.", "peak_stress_GPa": {"r2SCAN": 23.3, "PBEsol": 20.6, "RPBE": 19.1}, "agreement": "The methods span 4.2 GPa, or 20% of their mean size.", "strain_at_the_peak_percent": {"r2SCAN": 15.0, "PBEsol": 12.5, "RPBE": 12.5}, "how_the_path_ends": {"r2SCAN, PBEsol and RPBE": "The stress passes through a smooth peak."}, "earlier_instability": "Whether a distortion that the path forbids sets in earlier wasn't tested. In r²SCAN, in the pure host, no tested phonon or long wave is clearly unstable at a strain of 12.5%, where the stress is 96% of its highest.", "pure_host_peak_stress_on_the_same_k_points_GPa": {"r2SCAN": 32.3, "PBEsol": 29.8, "RPBE": 27.4}, "change_from_the_pure_host_percent": {"r2SCAN": -27.8, "PBEsol": -31.1, "RPBE": -30.2}, "agreement_on_the_change": "The methods agree on the sign. They span 3.3 percentage points, or 11% of their mean size.", "unstrained_crystal": {"space_group": "Pm-3m (221)", "conventional_cell_to_which_the_indices_refer_as_a_mean_over_the_supercell": {"r2SCAN": {"a_ang": 3.166}, "PBEsol": {"a_ang": 3.153}, "RPBE": {"a_ang": 3.196}}, "volume_that_the_guest_adds_good_to_about_1_r2SCAN_ang3": -0.1, "structure_r2SCAN": {"cell_ang": [[0.0, 6.333, 0.0], [6.333, 0.0, 0.0], [0.0, 0.0, -6.333]], "atoms_ang": ["W 1.600 4.733 -4.733", "W 4.733 1.600 -4.733", "W 0.000 0.000 -3.166", "W 1.600 1.600 -1.600", "W 3.166 0.000 0.000", "W 0.000 3.166 0.000", "W 1.600 1.600 -4.733", "W 3.166 3.166 -3.166", "W 4.733 1.600 -1.600", "W 1.600 4.733 -1.600", "W 3.166 3.166 0.000", "W 4.733 4.733 -4.733", "W 0.000 3.166 -3.166", "W 3.166 0.000 -3.166", "W 4.733 4.733 -1.600", "Pt 0.000 0.000 0.000"]}}, "path_r2SCAN": {"columns": ["strain_percent", "stress_GPa", "energy_meV_per_atom", "volume_change_percent", "strain_along_x_percent", "strain_along_y_percent", "the_W–W_bond_that_stretches_most_ang"], "rows": ["0.0 | -0.01 | 0.0 | 0.0 | 0.0 | 0.0 | 3.199", "1.0 | 3.51 | 1.7 | 0.4 | -0.3 | -0.3 | 3.234", "2.5 | 8.24 | 10.4 | 0.9 | -0.8 | -0.8 | 3.286", "5.0 | 14.7 | 38.6 | 1.8 | -1.5 | -1.5 | 3.377", "7.5 | 19.4 | 79.2 | 2.6 | -2.3 | -2.3 | 3.469", "10.0 | 22.0 | 127.8 | 3.2 | -3.2 | -3.2 | 3.569", "12.5 | 23.1 | 179.5 | 3.5 | -4.1 | -4.1 | 3.67", "15.0 | 23.3 | 232.1 | 3.8 | -5.0 | -5.0 | 3.75", "16.2 | 23.2 | 258.0 | 3.8 | -5.5 | -5.5 | 3.787", "17.5 | 21.9 | 282.8 | 3.7 | -6.1 | -6.1 | 3.79"]}, "path_PBEsol_strain_percent_and_stress_GPa": "0.0 -0.01; 1.0 3.33; 2.5 7.83; 5.0 13.9; 7.5 18.3; 10.0 20.4; 12.5 20.6; 15.0 20.1", "path_RPBE_strain_percent_and_stress_GPa": "0.0 0.0; 1.0 3.04; 2.5 7.15; 5.0 12.7; 7.5 16.6; 10.0 18.5; 12.5 19.1; 15.0 19.1; 17.5 16.9", "at_the_highest_stress_r2SCAN": {"space_group": "P4/mmm (123)", "stresses_xx_yy_zz_yz_xz_xy_GPa_tension_positive": [-0.02, -0.02, 23.3, 0.0, 0.0, 0.0], "bonds_in_the_cell_with_their_lengths_unstrained_and_here_ang": ["4 W–W: 3.20 to 3.75", "2 W–Pt: 3.17 to 3.64", "6 W–W: 3.17 to 3.64", "4 W–W: 3.13 to 3.53", "8 W–W: 2.73 to 2.84", "16 W–W: 2.75 to 2.84", "8 W–W: 2.71 to 2.77", "4 more sets", "12 W–W: 3.17 to 3.01", "4 W–Pt: 3.17 to 3.01", "8 W–W: 3.20 to 3.00"], "structure": {"cell_ang": [[0.0, 6.015, 0.0], [6.015, 0.0, 0.0], [0.0, 0.0, -7.282]], "atoms_ang": ["W 1.498 4.518 -5.407", "W 4.518 1.498 -5.407", "W 0.000 0.000 -3.641", "W 1.498 1.498 -1.875", "W 3.008 0.000 0.000", "W 0.000 3.008 0.000", "W 1.498 1.498 -5.407", "W 3.008 3.008 -3.641", "W 4.518 1.498 -1.875", "W 1.498 4.518 -1.875", "W 3.008 3.008 0.000", "W 4.518 4.518 -5.407", "W 0.000 3.008 -3.641", "W 3.008 0.000 -3.641", "W 4.518 4.518 -1.875", "Pt 0.000 0.000 0.000"]}}, "run_times": ["r²SCAN relaxation of the crystal, in VASP, 2 runs (1 atoms): 32 to 237 s each on 16 vCPUs (AMD EPYC).", "r²SCAN relaxations of the crystal with its guest, in VASP (16 atoms): 1,922 s on 32 vCPUs (AMD EPYC).", "r²SCAN relaxations along the path, in VASP, 4 runs (16 atoms): 1,137 to 1,521 s each on 32 vCPUs (AMD EPYC).", "r²SCAN relaxations along the path, in VASP, 2 runs (1 atoms): 268 to 558 s each on 16 vCPUs (AMD EPYC, Intel Xeon).", "r²SCAN phonons and stiffness of the unstrained crystal, in VASP (32 atoms): 3,227 s on 32 vCPUs (AMD EPYC).", "r²SCAN phonons and stiffness of the strained crystal, in VASP (32 atoms): 3,021 s on 32 vCPUs (AMD EPYC).", "r²SCAN single point at the peak, and a trial of moments, in VASP (16 atoms): 1,238 s on 32 vCPUs (AMD EPYC).", "PBEsol relaxation of the crystal, in VASP (16 atoms): 410 s on 32 vCPUs (AMD EPYC).", "PBEsol relaxations along the path, in VASP, 3 runs (16 atoms): 534 to 1,287 s each on 32 vCPUs (AMD EPYC, Intel Xeon).", "PBEsol relaxation of the crystal, in VASP (1 atoms): 34 s on 16 vCPUs (Intel Xeon).", "PBEsol relaxations along the path, in VASP (1 atoms): 265 s on 16 vCPUs (AMD EPYC).", "RPBE relaxation of the crystal, in VASP (16 atoms): 200 s on 32 vCPUs (Intel Xeon).", "RPBE relaxations along the path, in VASP, 2 runs (16 atoms): 1,117 to 1,399 s each on 32 vCPUs (AMD EPYC).", "RPBE relaxation of the crystal, in VASP (1 atoms): 74 s on 16 vCPUs (AMD EPYC).", "RPBE relaxations along the path, in VASP (1 atoms): 141 s on 16 vCPUs (Intel Xeon)."]}